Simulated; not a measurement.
{"material": "P4/mmm MnPt(101) on P6₃/mmc MoS₂(0001)", "family": "metals on semiconductors and insulators", "design": {"substrate": "MoS2", "film": "MnPt", "fit": 1}, "method": "One abrupt interface between two stoichiometric slabs in vacuum, at 0 K, with the film strained to the substrate. Indices are on the axes of each space group's standard setting. Each crystal was relaxed beforehand in r²SCAN+rVV10 in VASP. The learned potential PET-MAD ranked its faces and endings, and with D3 chose the arrangement, and but for magnetic metals and some other magnets set the film's thinning and inner displacements and each slab's far face, which DFT holds as they are. r²SCAN+rVV10 in our DFT code (PAW, 480 eV, dipole correction) relaxed up to 6 Å on each side of the interface, and the same atoms of each slab alone, for up to three pairs of endings. The values are those of the pair with the highest work of separation less the cost of its two cuts, which is the potential's less what the bare slabs gain in DFT. Band edges are those of the unstrained bulk crystals in HSE06, plus any spin–orbit shift from r²SCAN in VASP, lined up by the atoms' potentials in each slab's middle, and followed to the interface along any field there.", "check_against_measurements": {"summary": "The barriers were compared with published measurements on 249 pairs, whatever face was measured and with a pair's two barriers related by its measured gap, and were 0.45 eV off for electrons and 0.53 for holes (root mean square), with the largest misses on wide gaps. Their differences between two substrates under one metal beat predicting none, though for electrons only narrowly without the gaps of over 5 eV, but those between two metals on one substrate didn't: they were 0.44 eV off against 0.38, though 70% of those measured at 0.2 eV or more had the right sign. The works were compared with those of 62 pairs, mostly from liquid drops on ceramics or glass and then raised by 28% (the median by which the solid metals' calculated surface energies exceed their liquids' measured surface tensions), and were 0.76 J/m² too high on average, most of all on nitrides, SiC and diamond, and their differences were worse than predicting none (1.04 against 0.54 J/m²). The dipole is unchecked. Where two metals' barriers were calculated to differ by 0.65 eV or more, the measured difference was typically a third of that, so a ranking of metals is the calculation's, and may not hold in real contacts. The 25 electron barriers that were calculated at 0.6 eV or less, with 1.5 eV or more for holes, were 0.5 eV too low on average. About a fifth of the library was added after this comparison: most of its magnets, ordered alloys and semimetals, every crystal of over 24 atoms, and those with Pr, Nd or a noble gas. Eleven electron barriers with those metals, seven of them Cr's, were then 0.77 eV off, or 0.43 without Cr on BN, which was 2.2 eV too low. Three more were stopped unfinished.", "properties": {"electron barrier": {"bar": "missed, with an error in a change of substrate of 0.63 eV, against a bar of 0.40 and 1.31 for predicting no change", "least_change_taken_as_resolved": "0.65 eV"}, "hole barrier": {"bar": "missed, with an error in a change of substrate of 0.80 eV, against a bar of 0.40 and 1.71 for predicting no change", "least_change_taken_as_resolved": "0.8 eV"}}, "failed": {"a barrier's change between two metals on one substrate": "an error of 0.44 eV, against a bar of 0.40 and 0.38 for predicting no change", "work of separation": "an error in a change of 1.04 J/m², against a bar of 0.45 and 0.54 for predicting no change"}}, "known_limit": "Against measurements of liquid metals on crystals with a gap, this method's works of separation did worse than predicting no change. They are those of ideal, clean faces, and can be many times the measured ones, above all on diamond, SiC and nitrides.", "warnings": ["r²SCAN often makes a magnetic metal's moments too large, as it may MnPt's.", "Nothing tests how far the two crystals would react in time, or whether this interface could be grown. Other faces, endings or oxygen contents can give very different values."], "substrate": {"formula": "MoS2", "space_group": "P6_3/mmc", "lattice_lengths_A": [3.175, 3.175, 12.402], "face": "(0001)", "cells_in_the_ending": 1, "outer_planes_before_relaxing": "S, Mo at 1.6 Å", "on_the_relaxed_bare_face": "each element's outermost atom lies at a depth of 0.0 Å for S and 1.6 Å for Mo", "hse06_gap_eV": 1.45, "r2scan_rvv10_gap_without_spin_orbit_coupling_eV": 1.01, "spin_orbit_coupling_included": true, "bare_ionisation_energy_eV": 5.73, "bare_electron_affinity_eV": 4.29}, "film": {"formula": "MnPt", "space_group": "P4/mmm", "lattice_lengths_A": [2.826, 2.826, 3.649], "face": "(101)", "cells_in_the_ending": 1, "outer_planes_before_relaxing": "Mn₂Pt₂, Mn₂Pt₂ at 2.2 Å", "on_the_relaxed_bare_face": "each element's outermost atom lies at a depth of 0.0 Å for Mn and 0.1 Å for Pt", "note": "The lattice lengths are the unstrained crystal's, and the bare levels the strained film's.", "bare_work_function_eV": 5.01}, "fit": "1 cell of MnPt(101) on 3 of MoS₂(0001), with [11-1] along [1-100], in 26.2 Å² and 60 atoms; the film is strained by +3.2% and −2.7% in the plane and −0.3% along its normal", "values": {"electron_barrier_eV": 0.63, "hole_barrier_eV": 0.82, "work_of_separation_J_per_m2": 0.97, "shortest_distance_across_A": 2.43, "interface_dipole_eV": 0.1}, "standard_errors": {}, "definitions": {"electron_barrier_eV": "The substrate's conduction edge less the Fermi level.", "hole_barrier_eV": "The Fermi level less the substrate's valence edge.", "work_of_separation_J_per_m2": "The energy to part the interface into two relaxed slabs, with the film still strained.", "shortest_distance_across_A": "The shortest distance between an atom of the substrate and one of the film.", "interface_dipole_eV": "How far joining raises the film's levels against the substrate's, from where a common vacuum level puts them."}, "search": ["the learned potential PET-MAD, with D3's dispersion, relaxed 32 placings, and has a work of separation of 1.39 J/m² for this one", "MoS₂ ends, before relaxing and in one cell of its face, in S, Mo at 1.6 Å", "MnPt ends, before relaxing and in one cell of its face, in Mn₂Pt₂, Mn₂Pt₂ at 2.2 Å", "MnPt's (101) is (111) on the fcc-like axes that are often used for it", "the potential has no spin, and was given V in place of Mn", "in the search, magnetic MnPt kept its bulk's structure throughout"], "other_endings": [], "bonding": "shortest distance across 2.43 Å (Pt–S, the film's atom first); contacts within 1.17 times their covalent radii and 0.7 Å of both atoms' shortest: Pt–S 3.8 per nm² at 2.43 Å, Mn–S 7.6 per nm² at 2.72–2.83 Å", "magnetism": ["bulk MnPt is antiferromagnetic, with 4.0 µB on Mn, which came lowest from 6 collinear starts in VASP's r²SCAN before it was relaxed, by 72 meV for each magnetic atom; longer and non-collinear orders weren't tried, and the real crystal's may differ", "in our DFT code's spheres, which differ from VASP's, its magnetic atoms nearest the interface have 4.1 to 4.2 µB on Mn, against 4.2 µB on Mn at the bare face; inside the slab they have 4.0 µB on Mn", "MnPt's cells are counted as magnetic ones, and its slab's moments needn't cancel", "with spins started as in the bulk, the joined cell has 0.0 µB, and its parts 0.0"], "moments_of_the_structures_atoms_bohr_magnetons": [0.0, 0.0, -0.0, 0.0, -0.0, -0.0, 0.0, -0.0, 0.0, -0.0, 0.0, 0.0, 0.0, 0.0, -0.0, 0.0, 0.0, -0.0, -0.0, -0.0, -0.0, -0.0, 0.0, -0.0, 0.0, 0.0, -0.0, 0.0, -0.0, -0.0, 0.0, -0.0, -0.0, 0.0, -0.01, 0.0, 4.16, 0.0, -4.16, -0.0, 4.03, -0.0, -4.03, 0.0, 4.0, 0.0, -4.0, -0.0, 4.0, -0.0, -4.0, 0.0, 3.96, -0.0, -3.95, -0.01, 4.15, -0.01, -4.14, 0.0], "structure": {"cell_A": [[0.0, 5.499, 0.0], [-4.762, -2.749, 0.0], [0.0, 0.0, 48.0]], "symbols": "S Mo S S Mo S S Mo S S Mo S S Mo S S Mo S S Mo S S Mo S S Mo S S Mo S S Mo S S Mo S Mn Pt Mn Pt Mn Pt Mn Pt Mn Pt Mn Pt Mn Pt Mn Pt Mn Pt Mn Pt Mn Pt Mn Pt", "substrate_atoms": 36, "positions_from_the_learned_potential_A": [[-1.59, 0.92, 6.56], [-3.18, 1.83, 8.11], [-1.59, 0.92, 9.67], [-3.17, 1.83, 12.72], [-1.59, 0.92, 14.27], [-3.17, 1.83, 15.83], [-1.59, 0.92, 18.92], [-3.17, 1.83, 20.48], [-1.59, 0.92, 22.03], [-3.17, 1.84, 25.02], [-1.54, 0.9, 26.56], [-3.15, 1.83, 28.01], [-3.18, -1.83, 6.56], [-0.0, 1.83, 8.11], [-3.18, -1.83, 9.67], [-0.0, 1.83, 12.72], [-3.17, -1.83, 14.27], [-0.0, 1.83, 15.83], [-3.17, -1.83, 18.92], [-0.0, 1.83, 20.48], [-3.17, -1.83, 22.03], [-4.75, -0.9, 25.01], [-3.18, -1.8, 26.57], [-4.76, -0.9, 28.28], [-0.0, 3.67, 6.56], [-1.59, -0.92, 8.11], [-0.0, 3.67, 9.67], [-1.59, 4.58, 12.72], [-0.0, 3.67, 14.27], [-1.59, 4.58, 15.83], [-0.0, 3.67, 18.92], [-1.59, 4.58, 20.48], [-0.0, 3.67, 22.03], [-1.59, -0.92, 25.01], [-0.02, 3.66, 26.56], [-1.59, -0.92, 28.26], [-2.72, -0.44, 41.44], [-2.72, 2.31, 41.44], [-0.34, 3.68, 41.44], [-0.34, 0.93, 41.44], [-4.21, 2.48, 39.21], [-4.21, -0.27, 39.21], [-1.83, 1.11, 39.21], [-1.83, 3.86, 39.21], [-0.94, 2.65, 36.99], [-0.94, -0.1, 36.99], [-3.32, -1.47, 36.99], [-3.32, 1.28, 36.99], [-2.42, 0.07, 34.76], [-2.42, 2.82, 34.76], [-0.04, 4.2, 34.76], [-0.04, 1.45, 34.76], [-3.91, 2.99, 32.53], [-3.91, 0.25, 32.53], [-1.53, 1.62, 32.53], [-1.53, 4.37, 32.53], [-0.64, 3.17, 30.3], [-0.64, 0.42, 30.3], [-3.02, -0.96, 30.3], [-3.02, 1.79, 30.3]], "relaxed_positions_A": [[-1.59, 0.92, 6.56], [-3.18, 1.83, 8.11], [-1.59, 0.92, 9.67], [-3.17, 1.83, 12.72], [-1.59, 0.92, 14.27], [-3.17, 1.83, 15.83], [-1.59, 0.92, 18.92], [-3.17, 1.83, 20.48], [-1.59, 0.92, 22.03], [-3.24, 1.79, 25.15], [-1.66, 0.89, 26.7], [-3.21, 1.79, 28.3], [-3.18, -1.83, 6.56], [-0.0, 1.83, 8.11], [-3.18, -1.83, 9.67], [0.0, 1.83, 12.72], [-3.17, -1.83, 14.27], [0.0, 1.83, 15.83], [-3.17, -1.83, 18.92], [0.0, 1.83, 20.48], [-3.17, -1.83, 22.03], [-4.82, -0.95, 25.16], [-3.25, -1.89, 26.72], [-4.84, -0.97, 28.29], [-0.0, 3.67, 6.56], [-1.59, -0.92, 8.11], [-0.0, 3.67, 9.67], [-1.59, 4.58, 12.72], [0.0, 3.67, 14.27], [-1.59, 4.58, 15.83], [0.0, 3.67, 18.92], [-1.59, 4.58, 20.48], [0.0, 3.67, 22.03], [-1.65, -0.96, 25.17], [-0.05, 3.63, 26.72], [-1.66, -0.95, 28.29], [-2.57, -0.28, 41.88], [-2.57, 2.47, 41.88], [-0.19, 3.85, 41.88], [-0.19, 1.1, 41.88], [-4.05, 2.64, 39.65], [-4.05, -0.11, 39.65], [-1.67, 1.27, 39.65], [-1.67, 4.02, 39.65], [-0.78, 2.81, 37.42], [-0.78, 0.06, 37.42], [-3.16, -1.31, 37.42], [-3.16, 1.44, 37.42], [-2.3, 0.17, 35.19], [-2.3, 2.92, 35.2], [0.08, 4.3, 35.19], [0.08, 1.55, 35.19], [-3.82, 3.02, 32.96], [-3.84, 0.26, 32.96], [-1.47, 1.66, 32.95], [-1.46, 4.38, 32.97], [-0.58, 3.14, 30.71], [-0.56, 0.44, 30.84], [-2.92, -0.96, 30.71], [-2.98, 1.78, 30.72]], "largest_force_eV_per_A": 0.051}, "run_times": ["structure search with the learned potential PET-MAD and D3 (60 atoms): 85 s on 16 vCPUs (Intel Xeon).", "r²SCAN+rVV10 potentials and edges of a bulk crystal in our DFT code (6 atoms): 5 s on 16 vCPUs (Intel Xeon).", "HSE06 band edges of a bulk crystal in our DFT code (6 atoms): 6 s on 16 vCPUs (AMD EPYC).", "r²SCAN+rVV10 relaxation of a slab in our DFT code, 3 runs (24 to 60 atoms): 18 to 479 s each on 16 vCPUs (AMD EPYC).", "r²SCAN+rVV10 single point of a slab in our DFT code (60 atoms): 186 s on 60 vCPUs (AMD EPYC).", "r²SCAN+rVV10 single point of a slab in our DFT code, 2 runs (24 to 36 atoms): 37 to 62 s each on 16 vCPUs (AMD EPYC)."]}